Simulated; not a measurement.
{"formula": "K2PbP2O7", "space_group": "P-1", "property": "Bader charges", "method": {"name": "r²SCAN, with Bader's analysis of the density", "program": "our DFT code", "known_error": "In our tests on over 100 crystals, our DFT code's and VASP's mean charges of an element differed by 0.01 e in the median, and by about 0.3 e at most, in perchlorates, where our DFT code's match a calculation with all the electrons."}, "notes": ["Sites are numbered by element in the order of the structure's list, and are given only where an element's atoms differ by 0.05 e or more.", "A Bader charge is not an oxidation state: in a salt it's usually smaller, and in an alloy it also counts how the atoms share the space.", "Our own script averages the atoms' charges, and gives any maximum of the density on a bond between two like atoms of a non-metal or metalloid to those atoms.", "The values leave out spin–orbit coupling.", "The remaining notes are on the crystal's structure and ground state.", "The gap in r²SCAN is typically 20 to 30% too narrow, by our tests.", "With spin–orbit coupling a gap in r²SCAN is usually too narrow, so it needn't be nearer the real one than the gap without."], "structure": {"cell": {"a": 5.646, "b": 6.928, "c": 10.053, "alpha": 103.23, "beta": 98.32, "gamma": 105.92}, "sites": [["K", "2i", 0.112, 0.2655, 0.0047], ["K", "2i", 0.329, 0.5925, 0.7672], ["Pb", "2i", 0.139, 0.1442, 0.378], ["P", "2i", 0.2742, 0.6722, 0.3732], ["P", "2i", 0.4834, 0.8877, 0.176], ["O", "2i", 0.0565, 0.7601, 0.3529], ["O", "2i", 0.2015, 0.4477, 0.279], ["O", "2i", 0.2461, 0.9851, 0.817], ["O", "2i", 0.3086, 0.0239, 0.1844], ["O", "2i", 0.3771, 0.6915, 0.0541], ["O", "2i", 0.3857, 0.6955, 0.5244], ["O", "2i", 0.4962, 0.1868, 0.6802]], "relaxed_in": "r²SCAN", "starting_structure": "a guess, made by putting other elements into another crystal's structure, and relaxing or resizing it with learned potentials"}, "values": {"mean_charges_e": {"K": 0.88, "Pb": 1.51, "P": 3.84, "O": -1.56}, "charges_of_unlike_sites_e": {"O1": -1.56, "O2": -1.55, "O3": -1.55, "O4": -1.54, "O5": -1.58, "O6": -1.55, "O7": -1.62}, "mean_basin_volumes_Å3": {"K": 18.9, "Pb": 22.4, "P": 2.9, "O": 16.2}}, "ground_state": {"method": "r²SCAN", "program": "our DFT code", "energy_above_hull_meV_per_atom": 0, "magnetic_order": "none"}, "run_times": {"this_property": ["Our DFT code, r²SCAN single point with Bader charges (24 atoms, 120 k-points): 25 s on 16 vCPUs (Intel Xeon)."]}}